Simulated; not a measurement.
{"material": "Li2RhGa", "structure_type": "space group F-43m", "space_group": "F-43m (216)", "method": "Plane-wave PAW DFT, on a perfect, fully ordered crystal. r²SCAN, PBEsol and RPBE each relaxed it at 0 K within its space group, and searched its primitive cell for a lower electronic or magnetic state. Each keeps its own lattice. The main method is r²SCAN, whose lattice and moments any further method takes, with no such search. Spin–orbit coupling is left out unless it's named. The values are thermal means at 295 K over the interpolated bands' Fermi surface, of both spins. ρλ is the resistivity times the mean free path if every state has the same path, and at equal specularity and reflection a lower one usually means that walls and grain boundaries cost less. Its mean is that of the mean conductivity. The ballistic conductance is per area of the named plane. Sheets are counted in the double-zone scheme where the space group sticks bands together. A separate HSE06 run did search for a lower state, and the doubts give its result. These values have no lab check of their own.", "conventional_cell_by_method": {"r²SCAN": {"a_A": 5.943}, "PBEsol": {"a_A": 5.9153}, "RPBE": {"a_A": 6.0609}}, "primitive_cell_in_r²SCAN": {"vectors_A": [[0.0, 2.9715, 2.9715], [2.9715, 0.0, 2.9715], [2.9715, 2.9715, 0.0]], "fractional_sites": [["Li", 0.0, 0.0, 0.0], ["Li", 0.25, 0.25, 0.25], ["Rh", 0.5, 0.5, 0.5], ["Ga", 0.75, 0.75, 0.75]]}, "by_method": {"r²SCAN": {"rho_lambda_1e-16_ohm_m2": 9.55, "ballistic_conductance_1e15_S_m2": {"(001)": 0.81, "(110)": 0.766, "(111)": 0.767, "mean over all planes": 0.785}, "area_of_both_spins_per_A2": 32.0, "mean_speed_1e5_m_s": 8.72, "states_per_eV_and_atom": 0.306}, "PBEsol": {"rho_lambda_1e-16_ohm_m2": 9.46, "ballistic_conductance_1e15_S_m2": {"(001)": 0.817, "(110)": 0.775, "(111)": 0.774, "mean over all planes": 0.793}, "area_of_both_spins_per_A2": 32.3, "mean_speed_1e5_m_s": 8.32, "states_per_eV_and_atom": 0.32}, "RPBE": {"rho_lambda_1e-16_ohm_m2": 9.99, "ballistic_conductance_1e15_S_m2": {"(001)": 0.776, "(110)": 0.731, "(111)": 0.734, "mean over all planes": 0.75}, "area_of_both_spins_per_A2": 30.6, "mean_speed_1e5_m_s": 7.95, "states_per_eV_and_atom": 0.342}, "r²SCAN with spin–orbit coupling": {"rho_lambda_1e-16_ohm_m2": 9.6, "ballistic_conductance_1e15_S_m2": {"(001)": 0.806, "(110)": 0.763, "(111)": 0.764, "mean over all planes": 0.781}, "area_of_both_spins_per_A2": 31.9, "mean_speed_1e5_m_s": 8.63, "states_per_eV_and_atom": 0.309}, "LAK": {"rho_lambda_1e-16_ohm_m2": 9.43, "ballistic_conductance_1e15_S_m2": {"(001)": 0.82, "(110)": 0.776, "(111)": 0.778, "mean over all planes": 0.795}, "area_of_both_spins_per_A2": 32.4, "mean_speed_1e5_m_s": 8.84, "states_per_eV_and_atom": 0.306}, "TASK": {"rho_lambda_1e-16_ohm_m2": 9.67, "ballistic_conductance_1e15_S_m2": {"(001)": 0.801, "(110)": 0.755, "(111)": 0.759, "mean over all planes": 0.775}, "area_of_both_spins_per_A2": 31.6, "mean_speed_1e5_m_s": 9.42, "states_per_eV_and_atom": 0.28}, "HSE06": {"rho_lambda_1e-16_ohm_m2": 9.47, "ballistic_conductance_1e15_S_m2": {"(001)": 0.82, "(110)": 0.771, "(111)": 0.775, "mean over all planes": 0.792}, "area_of_both_spins_per_A2": 32.3, "mean_speed_1e5_m_s": 9.96, "states_per_eV_and_atom": 0.272}}, "mean_rho_lambda": {"range_across_methods_as_percent_of_their_mean": 5.9, "over_copper's_in_the_same_functional": {"r²SCAN": 1.45, "PBEsol": 1.45, "RPBE": 1.44, "r²SCAN with spin–orbit coupling": 1.46, "LAK": 1.43, "TASK": 1.47, "HSE06": 1.44}}, "sheets_in_r²SCAN_at_0_K_with_at_least_1_percent_of_the_area": [{"copies": 1, "form": "open", "percent_of_the_area": 52.0, "mean_speed_1e5_m_s": 7.81}, {"copies": 1, "form": "closed, around holes", "percent_of_the_area": 37.0, "mean_speed_1e5_m_s": 10.5}, {"copies": 3, "form": "closed, around electrons", "percent_of_the_area": 11.0, "mean_speed_1e5_m_s": 7.05}], "percent_of_the_projected_states_within_0.1_eV_of_the_Fermi_level_in_r²SCAN": {"Li s": 6, "Li p": 3, "Rh s": 7, "Rh p": 2, "Rh d": 38, "Ga s": 4, "Ga p": 40}, "notes_on_the_results": {"doubts": ["In HSE06 the program warned of a possible lower state, with a gap or unpaired spins, though true metals can get that warning too. A search of the primitive cell found none."]}, "run_times": ["r²SCAN relaxation of the crystal, with a search for lower electronic states, in the DFT code (4 atoms): 16 s on 32 vCPUs (AMD EPYC).", "PBEsol relaxation of the crystal, with a search for lower electronic states, in the DFT code (4 atoms): 13 s on 32 vCPUs (AMD EPYC).", "RPBE relaxation of the crystal, with a search for lower electronic states, in the DFT code (4 atoms): 39 s on 32 vCPUs (Intel Xeon).", "r²SCAN Fermi surface, in the DFT code (4 atoms): 13 s on 16 vCPUs (AMD EPYC 9755).", "PBEsol Fermi surface, in the DFT code (4 atoms): 4 s on 16 vCPUs (AMD EPYC).", "RPBE Fermi surface, in the DFT code (4 atoms): 6 s on 16 vCPUs (Intel Xeon 6975P-C).", "r²SCAN with spin–orbit coupling Fermi surface, in the DFT code (4 atoms): 22 s on 16 vCPUs (Intel Xeon).", "LAK Fermi surface, in the DFT code (4 atoms): 23 s on 16 vCPUs (Intel Xeon).", "TASK Fermi surface, in the DFT code (4 atoms): 14 s on 16 vCPUs (AMD EPYC 9755).", "HSE06 Fermi surface, in the DFT code (4 atoms): 12 s on 16 vCPUs (AMD EPYC).", "HSE06 Fermi surface after a search for lower electronic states, in the DFT code (4 atoms): 90 s on 16 vCPUs (Intel Xeon)."]}